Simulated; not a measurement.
{"property": "local vibrational modes of a defect", "host": "silicon", "formula": "Si", "defect": "Au on a site of Si paired with C on a site of Si", "symbol": "Au_Si–C_Si", "charge": "0", "space_group_of_the_host": "Fd-3m", "series": ["Local modes of C on a site of Si paired with another defect, in silicon", "Local modes of Au_Si–C_Si in silicon, by charge", "Local modes of Au_Si–C_Si(0) across hosts"], "method": "Every value is calculated by DFT, and not measured, in the plane-wave PAW program VASP 6.6.1, and is in the meta-GGA r²SCAN unless it's under another method's name. The cell has 216 sites, on the lattice of r²SCAN in our DFT code, with one mean-value k-point, a cutoff of 500 eV and the PAW files Au_sv_GW, C_GW_new and Si. Each run began with a rough one in PBEsol. The form and spin that it starts from were the lowest at this charge in HSE06, in a search of many sites, shapes and spins in our DFT code, on an earlier build, in which this charge is stable for some Fermi levels. That leaves out states whose carrier spreads into the host's bands. Such a search misses a lower form in about 4% of cases. r²SCAN relaxed that start, and moved the light atom (C#1) by ±0.02 Å along three axes. The other force constants began as the perfect supercell's in r²SCAN, with guessed springs for new bonds. Those that a local mode needs were then calculated, by further moves along it, until at least 95% of it lay along calculated moves. That analysis is by our own code. To compare methods, r²SCAN, the screened hybrid HSE06 and the GGAs PBEsol and RPBE were each set to relax the defect in a cell of 64 sites with one k-point, and to move it there along the highest of those modes, up to three (only the highest of a degenerate set), allowing for a small change in their shape. All keep that one lattice. Each method's own would change its values. There is no dispersion term, spin–orbit coupling, temperature or zero-point expansion of the lattice.", "lab_check": "For modes of heavier atoms, r²SCAN passed a check against 45 measured lines in semiconductors, with none in an oxide. It found no mode for one. Its harmonic values of the rest were 2.0% off on average and 9% at worst, and its changes between defects in one host were 8% off, with the right sign in 269 of the 270 that were over 3%. HSE06 was about 2% off, and PBEsol and RPBE 3 to 4% too low. Over both H and heavier atoms, 45 isotope shifts were 4.6% off. Most of the measured lines were read in abstracts, reviews and tables, and no mode in a gap of the host's bands was among them.", "known_error": "In four defects in silicon, a 2×2×2 k-mesh changed the local modes in this cell by at most 1.3%. But it changed the two of H beside Pt by 6% and 25%, and H beside Ag didn't converge on it, so a defect with a deep level and a soft bond can be much further off. Harder PAW files at 950 eV changed 115 defects' modes by 0.5% on average and 7% at most. Moving every atom changed three defects' by at most 0.2%. A mode near a band's edge can count as local in one cell and not in another, and one can be missed if it's weakly localised, above all in a gap, or if it lies mostly on a displaced neighbour. Under 1,000 cm⁻¹ HSE06's values, which come from its forces, are now and then rough. ", "definitions": "A local mode here lies outside the perfect crystal's phonon bands (over 1% above their top, or in a gap and 2.5% clear of them), and has at least 30% of its kinetic energy on the light atoms and their neighbours. The defect's other atoms may have modes of their own, which are given apart, and only where they were calculated and lie over 2% above the bands. The point group is that of the atoms within about 3 Å of the defect, to 0.05 Å. Modes that it makes degenerate are given as one, at their mean, since the cell's shape and its k-points can split them, and can lower the point group too. Wavenumbers are harmonic unless they're called anharmonic, and are for each element's commonest isotope. Whether a mode shows in infrared absorption or Raman scattering isn't calculated. A light atom's force constants and own wavenumbers are with every other atom held, along its three principal axes, and aren't lines of a spectrum. Its quartiles are those of the wavenumbers among which its kinetic energy along that axis is shared once all atoms move. Inside the host's bands these are rough, since they rest mostly on the perfect crystal's force constants, and are no sharp lines. A small v is a vacancy.", "structure_in_r²SCAN": {"shape": "One Au lies 0.42 Å from a 4-fold site of Si, with 1 C at 2.24 Å and 3 Si at 2.46 to 2.50 Å. One C lies 0.31 Å from a 4-fold site of Si, with 3 Si at 1.94 Å and 1 Au at 2.24 Å. Those two atoms are 2.24 Å apart.", "point_group": "Cs, but within 0.15 Å of C3v", "atoms_Å": {"C#1": "0.000 0.000 0.000", "Si#2": "1.270 1.036 -1.032", "Si#3": "-1.046 -1.262 -1.036", "Si#4": "-1.042 1.037 1.264", "Au#5": "1.316 -1.283 1.284"}, "largest_force_left_eV/Å": 0.01}, "electrons_in_r²SCAN": {"net_spin_μB": 1, "moments_in_the_atoms'_spheres_μB": {"Au#5": 0.11}, "least_gap_within_one_spin_at_the_k_point_eV": 0.36, "energies_of_other_net_spins_above_it_unrelaxed_with_64_sites_and_one_k_point_eV": {"3 μB": 0.56}}, "top_of_the_host's_phonon_bands_in_r²SCAN": "519 cm⁻¹, from the force constants of a perfect cell of 216 sites.", "local_modes": [{"r²SCAN_wavenumber_cm⁻¹": 665, "degeneracy": 1, "lies": "28% above the host's phonon bands", "shares_of_its_kinetic_energy": {"C#1": 0.79, "Si#2": 0.13, "Si#3": 0.04, "Si#4": 0.03}, "moves_for_a_longest_of_1": {"C#1": "-0.82 -0.43 0.37", "Si#2": "0.17 0.15 -0.14", "Si#3": "0.12 0.09 0.03", "Si#4": "0.11 -0.02 -0.07"}, "changes_of_bonds_with_those_moves": {"C#1–Si#2": 1.23, "C#1–Si#4": -0.57, "C#1–Si#3": -0.66}, "direction_of_C#1's_move": "20° from a ⟨111⟩ direction", "isotopes_in_r²SCAN": [{"change": "¹³C in place of ¹²C at C#1", "wavenumber_cm⁻¹": 644, "shift_cm⁻¹": -20.4}, {"change": "³⁰Si in place of ²⁸Si at Si#2", "wavenumber_cm⁻¹": 662, "shift_cm⁻¹": -2.8}], "by_method_with_64_sites_and_one_k_point_cm⁻¹": {"r²SCAN": 670, "HSE06": 673, "PBEsol": 682, "RPBE": 675}, "methods'_range_as_%_of_their_mean": 1.8}, {"r²SCAN_wavenumber_cm⁻¹": 657, "degeneracy": 1, "lies": "27% above the host's phonon bands", "shares_of_its_kinetic_energy": {"C#1": 0.78, "Si#4": 0.1, "Si#3": 0.09}, "moves_for_a_longest_of_1": {"C#1": "0.03 -0.69 -0.72", "Si#2": "-0.01 0.04 0.06", "Si#3": "0.10 0.14 0.15", "Si#4": "-0.10 0.15 0.15"}, "changes_of_bonds_with_those_moves": {"C#1–Si#4": 1.09, "C#1–Si#3": -1.04}, "direction_of_C#1's_move": "2° from a ⟨110⟩ direction", "isotopes_in_r²SCAN": [{"change": "¹³C in place of ¹²C at C#1", "wavenumber_cm⁻¹": 637, "shift_cm⁻¹": -20.1}], "by_method_with_64_sites_and_one_k_point_cm⁻¹": {"r²SCAN": 622, "HSE06": 648, "PBEsol": 632, "RPBE": 624}, "methods'_range_as_%_of_their_mean": 4.1}], "light_atoms_in_r²SCAN": [{"atom": "C#1", "neighbours_Å": {"Si#2": 1.937, "Si#4": 1.939, "Si#3": 1.939, "Au#5": 2.242}, "principal_axes": [{"axis": "0.82 0.43 -0.37", "force_constant_eV/Å²": 16.1, "own_wavenumber_cm⁻¹": 603, "quartiles_cm⁻¹": [660, 660, 660]}, {"axis": "-0.03 0.69 0.72", "force_constant_eV/Å²": 15.7, "own_wavenumber_cm⁻¹": 596, "quartiles_cm⁻¹": [660, 660, 660]}, {"axis": "-0.57 0.58 -0.58", "force_constant_eV/Å²": 10.2, "own_wavenumber_cm⁻¹": 481, "quartiles_cm⁻¹": [460, 510, 520]}]}], "bonds_by_method_with_64_sites_and_one_k_point_Å": {"mean from C#1 to Si#2, Si#4 and Si#3": {"r²SCAN": 1.948, "HSE06": 1.944, "PBEsol": 1.942, "RPBE": 1.949}}, "host_crystal": {"primitive_cell_Å": ["0.0000 2.7221 -2.7221", "-2.7221 -2.7221 0.0000", "0.0000 2.7221 2.7221"], "supercell_matrices": {"216 sites": [[-3, -6, -3], [-3, 0, 3], [-3, 0, -3]], "64 sites": [[-2, -4, -2], [-2, 0, 2], [-2, 0, -2]]}}, "run_times": ["r²SCAN relaxation, force constants and local modes, in VASP, in the main cell (216 atoms): 6,713 s on 32 vCPUs (AMD EPYC).", "r²SCAN relaxation and displacements, in VASP, in the small cell (64 atoms): 652 s on 16 vCPUs (AMD EPYC).", "HSE06 relaxation and displacements, in VASP, in the small cell (64 atoms): 1,268 s on 32 vCPUs (AMD EPYC).", "PBEsol relaxation and displacements, in VASP, in the small cell (64 atoms): 269 s on 16 vCPUs (AMD EPYC).", "RPBE relaxation and displacements, in VASP, in the small cell (64 atoms): 302 s on 16 vCPUs (AMD EPYC).", "r²SCAN single point at another spin, in VASP, in the small cell (64 atoms): 95 s on 16 vCPUs (AMD EPYC)."]}